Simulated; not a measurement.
{"subject": "Diffusion of C as an interstitial along the Σ11 (113)[1-10] symmetric tilt boundary of Al3Sc (L12)", "series": ["Interstitials diffusing along the Σ11 (113)[1-10] symmetric tilt boundary of Al3Sc (L12), in which the moving element changes", "Diffusion of C as an interstitial along grain boundaries of Al3Sc (L12), in which the boundary changes"], "method": "Plane-wave PAW r²SCAN, at a cutoff of 390 eV, with no spin–orbit coupling, zero-point energy, tunnelling or entropy. The periodic cell has 176 sites and one defect, 10.0 Å from its images. Its size is fixed, as are the atoms at its second boundary, 13.8 Å away. The perfect crystal's cell has 108 sites, and meshes that are about as dense. A learned potential proposed the defect's forms and the hops between them, some of several atoms at once, within about 4.5 Å of the boundary. An optimiser of ours then relaxed on r²SCAN's forces the forms that might be lowest, and the forms and saddles of the lowest routes, aiming at 0.03 eV/Å, on 4 k-points and with a Gaussian smearing of 0.25 eV. Those runs had no spin. Hops in which atoms pass from site to site in a ring round the cell, or that take an antisite about half its width from the rest of the defect, were left out. Each relaxed hop was traced from end to end, in steps that move no atom by more than about 1 Å, so a short one may have no points but its ends and its top. No frequencies were calculated. Each energy is a single point on 18 k-points, with a search for lower electronic states, extrapolated from a smearing of 0.15 eV. There the program solves a few k-points and interpolates to the rest, and the search's trials take a coarser mesh. The other methods are such single points on r²SCAN's deciding structures, on 18 k-points, scaled to their own volume of Al3Sc: PBEsol (390 eV, lengths × 0.9961) and RPBE (390 eV, lengths × 1.0128). Lengths, charges and moments are r²SCAN's. A route is a chain of hops that carries C on without end, at least partly along the named direction, and its migration barrier is its highest point over that defect's lowest form. Each migration barrier counts from the lowest state in its own cell, so where the boundary binds the mover it can have a higher one than the crystal and still carry more.", "known_errors": "In random cases without a gap, a second search, twice as hard and on another potential, changed the easiest direction's value by 0.03 eV on average (2% of the mean value), and by over 0.1 eV in 4 of 32, and the other direction's by 0.02 eV on average (1% of the mean value), and by over 0.1 eV in 3 of 32. In tests, mostly of metals' grain boundaries, a new search in a cell of about twice the area changed the easiest direction's value by 0.15 eV on average (8% of the mean value), and by over 0.1 eV in 7 of 12, and the other direction's by 0.13 eV on average (6% of the mean value), and by over 0.1 eV in 3 of 11. One ordered boundary or interface at 0 K isn't a real one, which is more disordered and has many routes.", "lab_check": "Too few measurements could be compared to pass or fail our migration barriers in conducting compounds. The mean error of r²SCAN was 1.56 eV for 3 loosely measured activation energies of guests in films of TiN (205% of their size, with all of ours too high). Such measurements disagree widely, and a film may have open gaps between its grains.", "clean_boundary": {"method": "r²SCAN", "crystal": "L12", "sigma": 11, "disorientation_deg": 50.48, "energy_J_m2": 0.538, "excess_volume_A": 0.29, "work_of_separation_J_m2": 2.57, "roomiest_hole_radius_A": 2.23, "roomiest_hole_radius_in_the_bulk_A": 2.04, "repeat_in_coincidence_cells": 1, "found_by": "A search of 1,468 trials on interatomic potentials, ranked by the learned PET-MAD, varied the grains' slide, the boundary's number of atoms and its repeat, at the crystal's composition. r²SCAN relaxed the lowest candidates, and this is the lowest of those that ended soundly, or the simplest that ties with it."}, "in_the_perfect_crystal": [{"defect": "C as an interstitial", "searched": {"PET-MAD": {"starts": 29, "forms": 3, "paths": 36}, "r²SCAN": {"forms": 3, "paths": 3}}, "forms": [{"form": "A", "C": {"neighbours_A": {"Al": [2.03, 2.03, 2.03, 2.03], "Sc": [2.17, 2.17]}, "next_atom_beyond_those_A": 3.58, "Voronoi_volume_A3": 8.9, "Bader_charge_e": -3.26}, "over_the_lowest_form_eV": {"r²SCAN": 0.0}}, {"form": "B", "C": {"neighbours_A": {"Al": [1.88, 1.88, 2.11, 2.12]}, "next_atom_beyond_those_A": 2.43, "Voronoi_volume_A3": 9.7, "Bader_charge_e": -3.13}, "over_the_lowest_form_eV": {"r²SCAN": 1.51}}], "main_hops": [{"hop": 1, "between_forms": ["B", "B"], "atoms_that_move_A": [["C", 1.8]], "C_at_the_top": {"neighbours_A": {"Al": [1.91, 2.13, 2.17, 2.17, 2.21]}, "next_atom_beyond_those_A": 2.99, "Voronoi_volume_A3": 10.8}, "top_over_its_two_ends_eV": {"r²SCAN": [0.3, 0.3]}, "top_over_the_lowest_form_eV": {"r²SCAN": 1.81}}, {"hop": 2, "between_forms": ["A", "B"], "atoms_that_move_A": [["C", 1.61]], "C_at_the_top": {"neighbours_A": {"Al": [1.87, 1.87, 2.37], "Sc": [2.14, 2.33]}, "next_atom_beyond_those_A": 2.91, "Voronoi_volume_A3": 10.5, "Bader_charge_e": -2.75}, "top_over_its_two_ends_eV": {"r²SCAN": [1.98, 0.47]}, "top_over_the_lowest_form_eV": {"r²SCAN": 1.98}}], "lowest_route_in_any_direction": {"hops_in_a_repeat": 3, "repeat_A": 4.09, "highest_hop": 2, "migration_barrier_eV": {"r²SCAN": 1.98, "PBEsol": 1.91, "RPBE": 1.75}}}], "at_the_boundary": [{"defect": "C as an interstitial", "searched": {"PET-MAD": {"starts": 146, "forms": 62, "paths": 723}, "r²SCAN": {"forms": 19, "paths": 15, "further_tops_looked_at": 53}}, "forms": [{"form": "A", "C": {"height_A": 1.9, "neighbours_A": {"Al": [2.04, 2.04, 2.04, 2.04], "Sc": [2.2, 2.21]}, "next_atom_beyond_those_A": 3.54, "Voronoi_volume_A3": 9.2, "Bader_charge_e": -3.22}, "over_the_lowest_form_eV": {"r²SCAN": 0.0}}, {"form": "B", "C": {"height_A": 0.0, "neighbours_A": {"Al": [1.99, 1.99, 2.21], "Sc": [2.18, 2.18]}, "next_atom_beyond_those_A": 2.62, "Voronoi_volume_A3": 10.5, "Bader_charge_e": -2.83}, "over_the_lowest_form_eV": {"r²SCAN": 0.08}}, {"form": "C", "C": {"height_A": 0.0, "neighbours_A": {"Al": [1.99, 1.99, 2.19], "Sc": [2.18, 2.18]}, "next_atom_beyond_those_A": 2.63, "Voronoi_volume_A3": 10.5, "Bader_charge_e": -2.83}, "over_the_lowest_form_eV": {"r²SCAN": 0.09}}, {"form": "D", "C": {"height_A": 0.64, "neighbours_A": {"Al": [2.04, 2.04, 2.1], "Sc": [2.16, 2.24, 2.57]}, "next_atom_beyond_those_A": 3.03, "Voronoi_volume_A3": 10.5, "Bader_charge_e": -2.9}, "over_the_lowest_form_eV": {"r²SCAN": 0.15}}, {"form": "E", "C": {"height_A": 0.64, "neighbours_A": {"Al": [2.04, 2.04, 2.09], "Sc": [2.16, 2.24, 2.58]}, "next_atom_beyond_those_A": 3.03, "Voronoi_volume_A3": 10.5, "Bader_charge_e": -2.9}, "over_the_lowest_form_eV": {"r²SCAN": 0.15}}, {"form": "F", "C": {"height_A": 0.44, "neighbours_A": {"Al": [1.94, 1.95, 2.08], "Sc": [2.09, 2.28]}, "next_atom_beyond_those_A": 3.31, "Voronoi_volume_A3": 10.9, "Bader_charge_e": -2.78}, "over_the_lowest_form_eV": {"r²SCAN": 0.67}}, {"form": "G", "C": {"height_A": 0.0, "neighbours_A": {"Al": [2.1, 2.11, 2.27, 2.27, 2.29, 2.29], "Sc": [2.73, 2.74]}, "next_atom_beyond_those_A": 3.43, "Voronoi_volume_A3": 10.4, "Bader_charge_e": -3.24}, "over_the_lowest_form_eV": {"r²SCAN": 0.68}}, {"form": "H", "C": {"height_A": 0.0, "neighbours_A": {"Al": [1.94, 2.03, 2.03, 2.12]}, "next_atom_beyond_those_A": 2.85, "Voronoi_volume_A3": 11.3}, "over_the_lowest_form_eV": {"r²SCAN": 0.76}}, {"form": "I", "C": {"height_A": 1.28, "neighbours_A": {"Al": [1.91, 1.93, 2.13, 2.21], "Sc": [2.32, 2.4]}, "next_atom_beyond_those_A": 3.27, "Voronoi_volume_A3": 10.0, "Bader_charge_e": -3.1}, "over_the_lowest_form_eV": {"r²SCAN": 1.12}}, {"form": "J", "C": {"height_A": 0.0, "neighbours_A": {"Al": [1.92, 1.96, 1.96, 2.23, 2.24]}, "next_atom_beyond_those_A": 2.68, "Voronoi_volume_A3": 10.5}, "over_the_lowest_form_eV": {"r²SCAN": 1.16}}, {"form": "K", "C": {"height_A": 1.16, "neighbours_A": {"Al": [1.89, 1.92, 2.1, 2.17], "Sc": [2.47, 2.47]}, "next_atom_beyond_those_A": 3.19, "Voronoi_volume_A3": 10.2, "Bader_charge_e": -3.09}, "over_the_lowest_form_eV": {"r²SCAN": 1.32}}], "main_hops": [{"hop": 1, "between_forms": ["C", "E"], "atoms_that_move_A": [["C", 1.34]], "C_at_the_top": {"height_A": 0.24, "neighbours_A": {"Al": [2.06, 2.15, 2.28, 2.6], "Sc": [2.24, 2.25, 2.44]}, "next_atom_beyond_those_A": 3.16, "Voronoi_volume_A3": 10.7, "Bader_charge_e": -2.81}, "top_over_its_two_ends_eV": {"r²SCAN": [0.19, 0.12]}, "top_over_the_lowest_form_eV": {"r²SCAN": 0.27}}, {"hop": 2, "between_forms": ["H", "C"], "atoms_that_move_A": [["C", 2.19]], "C_at_the_top": {"height_A": 0.0, "neighbours_A": {"Al": [2.0, 2.01, 2.03, 2.03]}, "next_atom_beyond_those_A": 2.73, "Voronoi_volume_A3": 11.3, "Bader_charge_e": -2.98, "moment_muB": 0.01}, "top_over_its_two_ends_eV": {"r²SCAN": [0.09, 0.76]}, "top_over_the_lowest_form_eV": {"r²SCAN": 0.85}}, {"hop": 3, "between_forms": ["B", "H"], "atoms_that_move_A": [["C", 1.57]], "C_at_the_top": {"height_A": 0.0, "neighbours_A": {"Al": [1.95, 1.99, 1.99]}, "next_atom_beyond_those_A": 2.51, "Voronoi_volume_A3": 11.6, "Bader_charge_e": -2.86}, "top_over_its_two_ends_eV": {"r²SCAN": [0.8, 0.12]}, "top_over_the_lowest_form_eV": {"r²SCAN": 0.88}}, {"hop": 4, "between_forms": ["D", "E"], "atoms_that_move_A": [["C", 2.57]], "C_at_the_top": {"height_A": 0.85, "neighbours_A": {"Al": [1.92, 2.03], "Sc": [2.09]}, "next_atom_beyond_those_A": 2.48, "Voronoi_volume_A3": 12.0}, "top_over_its_two_ends_eV": {"r²SCAN": [0.87, 0.86]}, "top_over_the_lowest_form_eV": {"r²SCAN": 1.02}}, {"hop": 5, "between_forms": ["C", "F"], "atoms_that_move_A": [["C", 2.39]], "C_at_the_top": {"height_A": 0.57, "neighbours_A": {"Al": [1.91, 2.02], "Sc": [2.1, 2.32]}, "next_atom_beyond_those_A": 2.75, "Voronoi_volume_A3": 11.8, "Bader_charge_e": -2.43}, "top_over_its_two_ends_eV": {"r²SCAN": [1.41, 0.83]}, "top_over_the_lowest_form_eV": {"r²SCAN": 1.5}}, {"hop": 6, "between_forms": ["G", "J"], "atoms_that_move_A": [["C", 1.95]], "C_at_the_top": {"height_A": 0.0, "neighbours_A": {"Al": [2.04, 2.04, 2.04, 2.04, 2.35]}, "next_atom_beyond_those_A": 2.91, "Voronoi_volume_A3": 10.7, "Bader_charge_e": -3.26}, "top_over_its_two_ends_eV": {"r²SCAN": [1.01, 0.53]}, "top_over_the_lowest_form_eV": {"r²SCAN": 1.69}}, {"hop": 7, "between_forms": ["K", "G"], "atoms_that_move_A": [["C", 2.69]], "C_at_the_top": {"height_A": 0.7, "neighbours_A": {"Al": [1.88, 1.9, 2.11], "Sc": [2.25]}, "next_atom_beyond_those_A": 2.56, "Voronoi_volume_A3": 11.5, "Bader_charge_e": -2.82}, "top_over_its_two_ends_eV": {"r²SCAN": [0.41, 1.05]}, "top_over_the_lowest_form_eV": {"r²SCAN": 1.73}}, {"hop": 8, "between_forms": ["J", "I"], "atoms_that_move_A": [["C", 2.11]], "C_at_the_top": {"height_A": 1.04, "neighbours_A": {"Al": [1.91, 1.98, 2.03, 2.27], "Sc": [2.26]}, "next_atom_beyond_those_A": 2.89, "Voronoi_volume_A3": 10.5, "Bader_charge_e": -2.97}, "top_over_its_two_ends_eV": {"r²SCAN": [0.65, 0.69]}, "top_over_the_lowest_form_eV": {"r²SCAN": 1.81}}], "lowest_route_along_[1-10]": {"hops_in_a_repeat": 5, "repeat_A": {"[1-10]": 5.78, "[33-2]": 0.0}, "highest_hop": 4, "migration_barrier_eV": {"r²SCAN": 1.02, "PBEsol": 1.07, "RPBE": 0.95}}, "lowest_route_along_[33-2]": {"hops_in_a_repeat": 7, "repeat_A": {"[1-10]": 2.89, "[33-2]": 9.58}, "highest_hop": 8, "migration_barrier_eV": {"r²SCAN": 1.81, "PBEsol": 1.76, "RPBE": 1.6}}}], "result": {"in the perfect crystal": {"migration_barrier_eV": {"r²SCAN": 1.98, "PBEsol": 1.91, "RPBE": 1.75}}, "along [1-10]": {"migration_barrier_eV": {"r²SCAN": 1.02, "PBEsol": 1.07, "RPBE": 0.95}}, "along [33-2]": {"migration_barrier_eV": {"r²SCAN": 1.81, "PBEsol": 1.76, "RPBE": 1.6}}, "segregation_energy_eV_negative_if_bound": {"r²SCAN": -0.43, "PBEsol": -0.41, "RPBE": -0.37}, "easiest_top_over_the_lowest_state_in_the_perfect_crystal_eV": {"r²SCAN": 0.59, "PBEsol": 0.66, "RPBE": 0.58}, "easiest_direction_less_the_perfect_crystal_eV": {"r²SCAN": -0.96, "PBEsol": -0.84, "RPBE": -0.8}, "agreement": "The methods agree on the sign. In r²SCAN, PBEsol and RPBE the migration barrier is lower along the boundary. They span 0.16 eV, or 17% of the largest.", "with_the_segregation_energy_counted": {"about": "That difference plus the segregation energy is the change in the activation energy of the flux that this defect carries, while it's dilute and in equilibrium with the perfect crystal. A strongly bound one soon fills its sites, and then gains less. Another defect may carry more.", "easiest_direction_less_the_perfect_crystal_eV": {"r²SCAN": -1.39, "PBEsol": -1.25, "RPBE": -1.17}, "agreement": "The methods agree on the sign. In r²SCAN, PBEsol and RPBE that flux has a lower activation energy along the boundary. They span 0.22 eV, or 16% of the largest."}, "log10_rates": {"about": "The common logarithm of (kT/h) exp(−E/kT), per second, with that migration barrier as E. The prefactor is assumed, and entropies and correlation are left out, so it may be off by a few powers of ten. It's for a defect that is already there.", "at_100_C": {"easiest direction": {"r²SCAN": -0.9, "PBEsol": -1.6, "RPBE": 0.1, "spread": 1.7}, "perfect crystal": {"r²SCAN": -13.9, "PBEsol": -12.9, "RPBE": -10.7, "spread": 3.2}}, "at_400_C": {"easiest direction": {"r²SCAN": 5.5, "PBEsol": 5.1, "RPBE": 6.0, "spread": 0.9}, "perfect crystal": {"r²SCAN": -1.7, "PBEsol": -1.2, "RPBE": 0.0, "spread": 1.7}}}}, "structures": {"of": "C as an interstitial, at the boundary, relaxed in r²SCAN", "cell_A": [[11.5587, 0.0, 0.0], [-2.8897, 9.584, 0.0], [0.0, 0.0, 27.6791]], "boundary_at_z_A": 13.84, "symbols": "Al Al Sc Al Al Al Al Sc Sc Al Al Al Al Al Sc Al Al Al Al Sc Sc Al Al Al Al Al Al Sc Al Sc Al Al Sc Al Al Al Al Al Sc Al Al Sc Al Al Al Al Al Sc Al Al Sc Al Sc Al Al Al Sc Al Al Al Al Al Sc Al Al Al Al Sc Al Al Al Sc Al Sc Al Al Sc Al Al Al Al Al Sc Al Al Sc Al Al Al Al Al Sc Al Al Sc Al Sc Al Al Al Al Al Al Sc Al Sc Al Al Sc Al Al Al Al Al Sc Al Al Sc Al Al Al Al Al Sc Al Al Sc Al Sc Al Al Al Sc Al Al Al Al Al Sc Al Al Al Al Sc Al Al Al Sc Al Sc Al Al Sc Al Al Al Al Al Sc Al Al Sc Al Al Al Al Al Sc Al Al Sc Al Sc Al Al Al C", "lowest_form_A": [[8.64, 9.56, 0.0], [4.34, 4.7, 0.0], [7.22, 4.83, 0.0], [5.81, 9.56, 0.0], [2.9, 2.57, 1.35], [5.77, 2.57, 1.35], [7.22, 7.4, 1.39], [4.34, 7.4, 1.47], [4.34, 7.4, 26.21], [7.22, 7.4, 26.29], [5.77, 2.57, 26.32], [2.9, 2.57, 26.32], [14.42, 9.56, 0.0], [10.11, 4.7, 0.0], [13.0, 4.83, 0.0], [11.59, 9.56, 0.0], [8.68, 2.57, 1.35], [11.55, 2.57, 1.35], [13.0, 7.4, 1.39], [10.11, 7.4, 1.47], [10.11, 7.4, 26.21], [13.0, 7.4, 26.29], [11.55, 2.57, 26.32], [8.68, 2.57, 26.32], [5.79, 5.19, 2.55], [2.88, 5.19, 2.55], [1.44, 0.46, 2.55], [4.34, 0.41, 2.61], [4.34, 3.04, 3.8], [1.45, 3.04, 3.83], [5.78, 7.84, 3.85], [2.89, 7.84, 3.85], [4.34, 5.65, 5.03], [7.22, 5.66, 5.04], [5.78, 0.87, 5.06], [2.89, 0.87, 5.06], [2.89, 3.48, 6.29], [5.78, 3.48, 6.29], [7.22, 8.27, 6.3], [4.34, 8.26, 6.3], [4.34, 1.3, 7.51], [1.44, 1.3, 7.52], [5.78, 6.09, 7.52], [2.89, 6.09, 7.52], [2.89, 8.7, 8.76], [5.78, 8.7, 8.76], [1.44, 3.9, 8.77], [4.34, 3.91, 8.78], [5.78, 1.73, 9.98], [2.89, 1.73, 9.97], [7.22, 6.53, 10.0], [4.34, 6.52, 10.01], [4.34, 9.17, 11.22], [7.22, 9.11, 11.27], [5.79, 4.38, 11.27], [2.89, 4.37, 11.24], [4.33, 2.17, 12.36], [1.45, 2.14, 12.41], [2.9, 7.0, 12.45], [5.77, 7.0, 12.48], [0.05, -0.01, 13.84], [4.36, 4.88, 13.79], [1.45, 4.72, 13.77], [2.87, 0.0, 13.83], [5.77, 7.0, 15.2], [2.91, 7.02, 15.16], [1.44, 2.14, 15.21], [4.32, 2.24, 15.3], [2.87, 4.42, 16.39], [5.78, 4.43, 16.39], [7.22, 9.13, 16.39], [4.32, 9.19, 16.47], [4.36, 6.57, 17.69], [7.22, 6.55, 17.68], [2.86, 1.77, 17.69], [5.77, 1.78, 17.69], [4.32, 3.96, 18.88], [1.44, 3.93, 18.93], [2.9, 8.76, 18.93], [5.78, 8.74, 18.92], [5.78, 6.11, 20.16], [2.91, 6.11, 20.19], [1.44, 1.32, 20.16], [4.33, 1.34, 20.16], [4.34, 8.29, 21.37], [7.22, 8.29, 21.38], [2.9, 3.5, 21.38], [5.78, 3.51, 21.38], [5.78, 0.89, 22.61], [2.89, 0.88, 22.62], [7.22, 5.68, 22.64], [4.34, 5.67, 22.65], [2.89, 7.85, 23.83], [5.78, 7.86, 23.83], [1.44, 3.05, 23.85], [4.34, 3.05, 23.88], [4.34, 0.42, 25.06], [1.44, 0.47, 25.12], [2.88, 5.19, 25.13], [5.79, 5.19, 25.13], [11.57, 5.19, 2.55], [8.66, 5.19, 2.55], [7.22, 0.46, 2.55], [10.11, 0.41, 2.61], [10.11, 3.04, 3.8], [7.22, 3.04, 3.83], [11.56, 7.84, 3.85], [8.67, 7.84, 3.85], [10.11, 5.65, 5.03], [13.0, 5.66, 5.04], [11.56, 0.87, 5.06], [8.66, 0.87, 5.06], [8.67, 3.48, 6.29], [11.56, 3.48, 6.29], [13.0, 8.27, 6.3], [10.11, 8.26, 6.3], [10.11, 1.3, 7.52], [7.22, 1.3, 7.52], [11.56, 6.08, 7.52], [8.67, 6.08, 7.52], [8.66, 8.7, 8.76], [11.56, 8.7, 8.76], [7.22, 3.91, 8.78], [10.11, 3.91, 8.78], [11.56, 1.72, 9.97], [8.67, 1.73, 9.98], [13.0, 6.52, 9.99], [10.11, 6.52, 10.01], [10.11, 9.15, 11.21], [13.0, 9.1, 11.26], [11.56, 4.37, 11.24], [8.66, 4.38, 11.27], [10.12, 2.17, 12.36], [7.22, 2.17, 12.45], [8.68, 7.0, 12.48], [11.54, 6.99, 12.45], [5.8, 0.02, 13.84], [10.09, 4.87, 13.8], [7.22, 4.75, 13.83], [8.62, 0.01, 13.85], [11.53, 7.01, 15.16], [8.68, 6.99, 15.2], [7.22, 2.19, 15.22], [10.12, 2.2, 15.3], [8.67, 4.42, 16.39], [11.58, 4.41, 16.38], [13.0, 9.2, 16.43], [10.12, 9.16, 16.47], [10.08, 6.56, 17.7], [13.0, 6.6, 17.75], [8.68, 1.77, 17.68], [11.58, 1.75, 17.69], [10.13, 3.95, 18.88], [7.22, 3.94, 18.89], [8.66, 8.73, 18.92], [11.54, 8.76, 18.94], [11.54, 6.11, 20.19], [8.67, 6.11, 20.16], [7.23, 1.34, 20.14], [10.12, 1.33, 20.16], [10.11, 8.28, 21.38], [13.0, 8.29, 21.37], [8.67, 3.5, 21.38], [11.55, 3.5, 21.38], [11.56, 0.88, 22.62], [8.66, 0.89, 22.62], [13.0, 5.68, 22.64], [10.11, 5.67, 22.65], [8.67, 7.85, 23.83], [11.56, 7.85, 23.83], [7.22, 3.06, 23.85], [10.11, 3.05, 23.88], [10.11, 0.42, 25.07], [7.22, 0.47, 25.12], [8.66, 5.19, 25.13], [11.57, 5.19, 25.13], [1.44, 5.72, 15.74]], "top_of_the_easiest_route_A": [[8.64, 9.56, 0.0], [4.34, 4.7, 0.0], [7.22, 4.83, 0.0], [5.81, 9.56, 0.0], [2.9, 2.57, 1.35], [5.77, 2.57, 1.35], [7.22, 7.4, 1.39], [4.34, 7.4, 1.47], [4.34, 7.4, 26.21], [7.22, 7.4, 26.29], [5.77, 2.57, 26.32], [2.9, 2.57, 26.32], [14.42, 9.56, 0.0], [10.11, 4.7, 0.0], [13.0, 4.83, 0.0], [11.59, 9.56, 0.0], [8.68, 2.57, 1.35], [11.55, 2.57, 1.35], [13.0, 7.4, 1.39], [10.11, 7.4, 1.47], [10.11, 7.4, 26.21], [13.0, 7.4, 26.29], [11.55, 2.57, 26.32], [8.68, 2.57, 26.32], [5.79, 5.18, 2.55], [2.88, 5.18, 2.55], [1.44, 0.46, 2.56], [4.34, 0.4, 2.61], [4.34, 3.03, 3.8], [1.44, 3.03, 3.83], [5.78, 7.82, 3.85], [2.89, 7.82, 3.85], [4.34, 5.64, 5.04], [7.23, 5.64, 5.05], [5.78, 0.85, 5.06], [2.89, 0.85, 5.06], [2.89, 3.46, 6.29], [5.78, 3.46, 6.3], [7.22, 8.25, 6.31], [4.34, 8.24, 6.31], [4.34, 1.27, 7.5], [1.44, 1.27, 7.52], [5.78, 6.06, 7.55], [2.9, 6.05, 7.54], [2.9, 8.65, 8.75], [5.79, 8.67, 8.77], [1.44, 3.87, 8.76], [4.34, 3.88, 8.77], [5.82, 1.7, 9.92], [2.85, 1.69, 9.92], [7.21, 6.48, 10.05], [4.33, 6.48, 10.06], [4.34, 9.16, 11.22], [7.23, 9.1, 11.27], [5.68, 4.32, 11.41], [2.89, 4.28, 11.26], [4.33, 1.94, 12.22], [1.42, 2.1, 12.52], [2.89, 7.08, 12.5], [5.78, 7.05, 12.52], [0.02, 0.01, 13.86], [4.38, 5.25, 14.16], [1.57, 4.75, 13.84], [2.84, -0.03, 13.85], [5.87, 7.16, 15.24], [2.84, 7.14, 15.22], [1.4, 2.22, 15.27], [4.27, 2.41, 15.09], [2.86, 4.47, 16.46], [5.8, 4.45, 16.42], [7.24, 9.19, 16.45], [4.34, 9.24, 16.48], [4.33, 6.6, 17.66], [7.24, 6.59, 17.7], [2.9, 1.81, 17.66], [5.76, 1.82, 17.65], [4.33, 3.98, 18.91], [1.44, 3.97, 18.9], [2.88, 8.77, 18.91], [5.78, 8.76, 18.92], [5.78, 6.14, 20.16], [2.89, 6.14, 20.16], [1.45, 1.36, 20.15], [4.33, 1.36, 20.14], [4.33, 8.31, 21.37], [7.22, 8.31, 21.38], [2.89, 3.53, 21.38], [5.78, 3.52, 21.38], [5.78, 0.9, 22.61], [2.89, 0.9, 22.62], [7.22, 5.69, 22.64], [4.33, 5.68, 22.65], [2.89, 7.86, 23.83], [5.78, 7.86, 23.83], [1.44, 3.07, 23.85], [4.33, 3.06, 23.88], [4.34, 0.42, 25.06], [1.44, 0.48, 25.12], [2.88, 5.2, 25.13], [5.79, 5.2, 25.13], [11.57, 5.18, 2.55], [8.66, 5.18, 2.55], [7.22, 0.46, 2.56], [10.11, 0.4, 2.61], [10.11, 3.04, 3.81], [7.23, 3.03, 3.83], [11.56, 7.83, 3.85], [8.66, 7.83, 3.85], [10.11, 5.64, 5.04], [13.0, 5.64, 5.05], [11.56, 0.85, 5.06], [8.67, 0.85, 5.07], [8.67, 3.47, 6.31], [11.55, 3.46, 6.3], [13.0, 8.24, 6.3], [10.11, 8.24, 6.31], [10.11, 1.28, 7.53], [7.23, 1.27, 7.52], [11.55, 6.06, 7.53], [8.67, 6.06, 7.54], [8.66, 8.67, 8.78], [11.55, 8.65, 8.75], [7.23, 3.89, 8.79], [10.12, 3.9, 8.81], [11.56, 1.7, 9.98], [8.67, 1.71, 9.98], [13.02, 6.46, 10.01], [10.12, 6.5, 10.04], [10.12, 9.15, 11.22], [13.0, 9.0, 11.17], [11.59, 4.34, 11.31], [8.66, 4.37, 11.3], [10.11, 2.16, 12.36], [7.22, 2.18, 12.47], [8.7, 7.0, 12.5], [11.56, 6.97, 12.49], [5.82, 0.03, 13.87], [10.15, 4.88, 13.85], [7.25, 4.81, 13.87], [8.63, 0.06, 13.85], [11.57, 7.05, 15.2], [8.71, 7.04, 15.21], [7.21, 2.23, 15.24], [10.1, 2.23, 15.32], [8.67, 4.44, 16.41], [11.57, 4.44, 16.4], [12.99, 9.24, 16.39], [10.12, 9.21, 16.47], [10.12, 6.58, 17.66], [13.0, 6.61, 17.7], [8.66, 1.8, 17.7], [11.57, 1.8, 17.7], [10.11, 3.97, 18.89], [7.22, 3.97, 18.91], [8.67, 8.76, 18.92], [11.56, 8.77, 18.91], [11.55, 6.14, 20.16], [8.68, 6.14, 20.16], [7.22, 1.35, 20.14], [10.11, 1.36, 20.16], [10.11, 8.31, 21.38], [13.0, 8.32, 21.37], [8.67, 3.52, 21.38], [11.55, 3.52, 21.38], [11.56, 0.9, 22.62], [8.66, 0.9, 22.61], [13.0, 5.69, 22.63], [10.11, 5.69, 22.65], [8.67, 7.86, 23.83], [11.56, 7.86, 23.83], [7.22, 3.06, 23.85], [10.11, 3.06, 23.87], [10.11, 0.42, 25.07], [7.22, 0.47, 25.12], [8.66, 5.2, 25.13], [11.57, 5.2, 25.13], [3.84, 3.82, 12.99]]}, "run_times": ["search for forms and paths on the learned potential PET-MAD (177 atoms): 9,110 s on 16 vCPUs (Intel Xeon).", "r²SCAN relaxations of forms, paths and saddles in the DFT code, 59 runs (109 to 177 atoms): 74 to 2,332 s each on 8 vCPUs (AMD EPYC, Intel Xeon).", "search for forms and paths on the learned potential PET-MAD, 19 runs (109 to 177 atoms): 3 to 2,421 s each on 8 vCPUs (AMD EPYC, Intel Xeon).", "r²SCAN single point, with a search for lower electronic states, in the DFT code, 19 runs (177 atoms): 41 to 120 s each on one H100.", "PBEsol stresses of the perfect crystal, for its lattice, in the DFT code (4 atoms): 5 s on 16 vCPUs (AMD EPYC).", "PBEsol single point, with a search for lower electronic states, in the DFT code, 3 runs (177 atoms): 21 to 24 s each on one H100.", "RPBE stresses of the perfect crystal, for its lattice, in the DFT code (4 atoms): 5 s on 16 vCPUs (AMD EPYC).", "RPBE single point, with a search for lower electronic states, in the DFT code, 3 runs (177 atoms): 22 to 23 s each on one H100.", "r²SCAN single point, with a search for lower electronic states, in the DFT code (176 atoms): 1,483 s on 16 vCPUs (Intel Xeon).", "PBEsol single point, with a search for lower electronic states, in the DFT code (176 atoms): 330 s on 16 vCPUs (Intel Xeon).", "RPBE single point, with a search for lower electronic states, in the DFT code (176 atoms): 364 s on 16 vCPUs (Intel Xeon).", "r²SCAN single point, with a search for lower electronic states, in the DFT code, 5 runs (108 to 109 atoms): 319 to 663 s each on 8 vCPUs (AMD EPYC, Intel Xeon).", "PBEsol single point, with a search for lower electronic states, in the DFT code, 3 runs (108 to 109 atoms): 110 to 201 s each on 8 vCPUs (AMD EPYC, Intel Xeon).", "RPBE single point, with a search for lower electronic states, in the DFT code, 3 runs (108 to 109 atoms): 113 to 221 s each on 8 vCPUs (AMD EPYC, Intel Xeon)."]}